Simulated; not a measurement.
{"series": "Adsorption of light diatomic gases on amorphous SiO₂ with 4.1 Si–CH₃ per nm²", "what_changes": "the molecule", "about": "These values are gathered from the members' own records, and the series may have further members that aren't given here. A pair of members is compared in the methods that have both. The methods disagree on it if two put it in opposite orders, each by more than any stated margin, and it's otherwise too close to tell if one is within that margin. Signs are counted likewise. A percentage is null where the mean size is within the margin. Agreement between methods doesn't show that they're right.", "quantities": [{"quantity": "adsorption energy, in eV", "methods_and_checks": ["Plane-wave PAW DFT, with one adsorbate in a periodic slab's cell. A learned potential proposed the poses, r²SCAN+rVV10 relaxed the best, and the other functionals took its lowest structure, which they relaxed again on metals and left as it was elsewhere, so another form may be lower in them. Each value is for the lowest structure found in which the adsorbate stays whole, counted from the clean slab and the free adsorbate, and is negative for binding. A member that reacted in every start, or in effect in its lowest structure, is missing. Reactions weren't searched for and no barrier was calculated, so a member with no remark on a lower product may be only metastable too. Members can also differ in their cell, as each one's coverage shows, and unlike surfaces in their slab's thickness and in how fully they're ended."], "members": [{"member": "H2", "note": "0.7 per nm²; no bond to the surface, reaching below the outermost atoms; its class is unchecked against measurements", "r²SCAN+rVV10": -0.09, "rev-vdW-DF2": -0.1, "RPBE-D3": -0.11, "HSE06-D3": -0.12, "ωB97M-V": -0.11}, {"member": "N2", "note": "0.7 per nm²; no bond to the surface, reaching below the outermost atoms; its class is unchecked against measurements", "r²SCAN+rVV10": -0.18, "rev-vdW-DF2": -0.18, "RPBE-D3": -0.21, "HSE06-D3": -0.22, "ωB97M-V": -0.2}, {"member": "CO", "note": "0.7 per nm²; no bond to the surface, reaching below the outermost atoms; its class is unchecked against measurements", "r²SCAN+rVV10": -0.21, "rev-vdW-DF2": -0.2, "RPBE-D3": -0.23, "HSE06-D3": -0.25, "ωB97M-V": -0.22}, {"member": "NO", "note": "0.7 per nm²; no bond to the surface, reaching below the outermost atoms; the search also met a lower product of a reaction, at -0.96 eV in r²SCAN+rVV10; its class is unchecked against measurements", "r²SCAN+rVV10": -0.24, "rev-vdW-DF2": -0.2, "RPBE-D3": -0.16, "HSE06-D3": -0.21, "ωB97M-V": -0.24}, {"member": "O2", "note": "0.7 per nm²; no bond to the surface; the search also met a lower product of a reaction, at -1.64 eV in r²SCAN+rVV10; its class is unchecked against measurements", "r²SCAN+rVV10": -0.14, "rev-vdW-DF2": -0.1, "RPBE-D3": -0.1, "HSE06-D3": -0.1, "ωB97M-V": -0.13}], "agreement": {"margin": 0.05, "all methods": {"on_each_member's_sign": {"agree": 5, "disagree": 0}, "on_each_pair's_order": {"agree": 4, "disagree": 0, "too_close_to_tell": 6}}, "rev-vdW-DF2 against r²SCAN+rVV10": {"on_each_member's_sign": {"agree": 5, "disagree": 0}, "on_each_pair's_order": {"agree": 5, "disagree": 0, "too_close_to_tell": 5}, "mean_difference": 0.016, "mean_absolute_difference_as_percent_of_the_mean_size": 11.6, "mean_absolute_difference_in_changes_between_members_as_percent_of_their_mean_size": 37.8}, "RPBE-D3 against r²SCAN+rVV10": {"on_each_member's_sign": {"agree": 5, "disagree": 0}, "on_each_pair's_order": {"agree": 4, "disagree": 0, "too_close_to_tell": 6}, "mean_difference": 0.01, "mean_absolute_difference_as_percent_of_the_mean_size": 22.1, "mean_absolute_difference_in_changes_between_members_as_percent_of_their_mean_size": 75.7}, "HSE06-D3 against r²SCAN+rVV10": {"on_each_member's_sign": {"agree": 5, "disagree": 0}, "on_each_pair's_order": {"agree": 5, "disagree": 0, "too_close_to_tell": 5}, "mean_difference": -0.008, "mean_absolute_difference_as_percent_of_the_mean_size": 20.9, "mean_absolute_difference_in_changes_between_members_as_percent_of_their_mean_size": 62.2}, "ωB97M-V against r²SCAN+rVV10": {"on_each_member's_sign": {"agree": 5, "disagree": 0}, "on_each_pair's_order": {"agree": 5, "disagree": 0, "too_close_to_tell": 5}, "mean_difference": -0.008, "mean_absolute_difference_as_percent_of_the_mean_size": 7.0, "mean_absolute_difference_in_changes_between_members_as_percent_of_their_mean_size": 21.6}}}]}